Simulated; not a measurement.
{"formula": "CaSn2O5", "space_group": "P-1", "property": "infrared spectrum", "method": {"name": "r²SCAN, from the harmonic vibrations at Γ and the Born charges", "program": "dft", "known_error": "In our tests of r²SCAN on 200 measured infrared and Raman lines of 41 crystals, half of the frequencies were within 1.6% and nine in ten within 7%, soft ones worst, but no intensity was compared with a measurement."}, "notes": ["By symmetry, the optical modes are 21Ag, seen in Raman spectra alone; and 24Au, seen in infrared spectra alone.", "Only a few kinds of bond are examined in naming a mode's motion, so it may also stretch others.", "The lines are at their harmonic, transverse frequencies. Stability away from Γ wasn't calculated. Intensities are areas, averaged over directions and for a mole of the formula as it's written. A relative one has the largest as 100, and is null where symmetry forbids the line. Only the main shares of the kinetic energy are given.", "The values leave out spin–orbit coupling.", "The remaining notes are on the crystal's structure and ground state.", "The gap of an oxide of Zn, Cd, In or tetravalent Sn in r²SCAN is often half the real one."], "caution": "Some of these results are doubtful; see the notes after them.", "values": {"infrared_active_lines": 24, "strongest_line_cm-1": 500, "its_intensity_km_per_mol": 754, "total_intensity_km_per_mol": 5648, "highest_polar_longitudinal_frequency_cm-1": 743, "lines": [{"frequency_cm-1": 75, "symmetry": "Ag", "relative_intensity": null, "raman_active": true, "kinetic_energy": "Sn 59%, O 24%, Ca 16%"}, {"frequency_cm-1": 92, "symmetry": "Au", "relative_intensity": 22, "raman_active": false, "kinetic_energy": "Sn 48%, O 46%"}, {"frequency_cm-1": 119, "symmetry": "Ag", "relative_intensity": null, "raman_active": true, "kinetic_energy": "Sn 41%, O 38%, Ca 21%"}, {"frequency_cm-1": 139, "symmetry": "Au", "relative_intensity": 1, "raman_active": false, "kinetic_energy": "Sn 78%"}, {"frequency_cm-1": 149, "symmetry": "Au", "relative_intensity": 8, "raman_active": false, "kinetic_energy": "Sn 59%, O 28%"}, {"frequency_cm-1": 164, "symmetry": "Ag", "relative_intensity": null, "raman_active": true, "kinetic_energy": "O 37%, Sn 34%, Ca 30%"}, {"frequency_cm-1": 165, "symmetry": "Au", "relative_intensity": 3, "raman_active": false, "kinetic_energy": "Sn 48%, Ca 38%"}, {"frequency_cm-1": 174, "symmetry": "Ag", "relative_intensity": null, "raman_active": true, "kinetic_energy": "Sn 64%, Ca 24%"}, {"frequency_cm-1": 185, "symmetry": "Au", "relative_intensity": 18, "raman_active": false, "kinetic_energy": "O 63%, Sn 28%"}, {"frequency_cm-1": 202, "symmetry": "Au", "relative_intensity": 42, "raman_active": false, "kinetic_energy": "O 49%, Sn 42%"}, {"frequency_cm-1": 211, "symmetry": "Au", "relative_intensity": 18, "raman_active": false, "kinetic_energy": "O 47%, Sn 45%"}, {"frequency_cm-1": 214, "symmetry": "Au", "relative_intensity": 8, "raman_active": false, "kinetic_energy": "Sn 54%, Ca 26%, O 20%"}, {"frequency_cm-1": 223, "symmetry": "Ag", "relative_intensity": null, "raman_active": true, "kinetic_energy": "O 59%, Ca 27%"}, {"frequency_cm-1": 238, "symmetry": "Ag", "relative_intensity": null, "raman_active": true, "kinetic_energy": "O 58%, Ca 33%"}, {"frequency_cm-1": 247, "symmetry": "Au", "relative_intensity": 19, "raman_active": false, "kinetic_energy": "Sn 44%, O 34%, Ca 23%"}, {"frequency_cm-1": 263, "symmetry": "Ag", "relative_intensity": null, "raman_active": true, "kinetic_energy": "Ca 46%, O 40%"}, {"frequency_cm-1": 268, "symmetry": "Au", "relative_intensity": 21, "raman_active": false, "kinetic_energy": "O 80%, Sn 15%"}, {"frequency_cm-1": 270, "symmetry": "Au", "relative_intensity": 4, "raman_active": false, "kinetic_energy": "Sn 57%, Ca 28%"}, {"frequency_cm-1": 282, "symmetry": "Ag", "relative_intensity": null, "raman_active": true, "kinetic_energy": "O 65%, Ca 21%"}, {"frequency_cm-1": 290, "symmetry": "Ag", "relative_intensity": null, "raman_active": true, "kinetic_energy": "O 53%, Ca 35%"}, {"frequency_cm-1": 291, "symmetry": "Au", "relative_intensity": 7, "raman_active": false, "kinetic_energy": "Sn 58%, Ca 25%, O 17%"}, {"frequency_cm-1": 330, "symmetry": "Au", "relative_intensity": 54, "raman_active": false, "kinetic_energy": "O 57%, Ca 23%, Sn 19%"}, {"frequency_cm-1": 335, "symmetry": "Ag", "relative_intensity": null, "raman_active": true, "kinetic_energy": "O 70%, Ca 20%"}, {"frequency_cm-1": 350, "symmetry": "Au", "relative_intensity": 18, "raman_active": false, "kinetic_energy": "O 48%, Sn 30%, Ca 22%"}, {"frequency_cm-1": 356, "symmetry": "Ag", "relative_intensity": null, "raman_active": true, "kinetic_energy": "O 82%", "motion": "stretches Sn–O"}, {"frequency_cm-1": 371, "symmetry": "Ag", "relative_intensity": null, "raman_active": true, "kinetic_energy": "O 94%"}, {"frequency_cm-1": 375, "symmetry": "Au", "relative_intensity": 85, "raman_active": false, "kinetic_energy": "O 73%, Sn 19%"}, {"frequency_cm-1": 413, "symmetry": "Ag", "relative_intensity": null, "raman_active": true, "kinetic_energy": "O 94%"}, {"frequency_cm-1": 423, "symmetry": "Au", "relative_intensity": 25, "raman_active": false, "kinetic_energy": "O 89%"}, {"frequency_cm-1": 436, "symmetry": "Au", "relative_intensity": 56, "raman_active": false, "kinetic_energy": "O 93%", "motion": "stretches Sn–O"}, {"frequency_cm-1": 449, "symmetry": "Ag", "relative_intensity": null, "raman_active": true, "kinetic_energy": "O 97%"}, {"frequency_cm-1": 500, "symmetry": "Au", "relative_intensity": 100, "raman_active": false, "kinetic_energy": "O 90%", "motion": "stretches Sn–O"}, {"frequency_cm-1": 501, "symmetry": "Ag", "relative_intensity": null, "raman_active": true, "kinetic_energy": "O 98%", "motion": "stretches Sn–O"}, {"frequency_cm-1": 518, "symmetry": "Ag", "relative_intensity": null, "raman_active": true, "kinetic_energy": "O 97%", "motion": "stretches Sn–O"}, {"frequency_cm-1": 525, "symmetry": "Au", "relative_intensity": 85, "raman_active": false, "kinetic_energy": "O 89%", "motion": "stretches Sn–O"}, {"frequency_cm-1": 557, "symmetry": "Ag", "relative_intensity": null, "raman_active": true, "kinetic_energy": "O 95%", "motion": "stretches Sn–O"}, {"frequency_cm-1": 593, "symmetry": "Au", "relative_intensity": 7, "raman_active": false, "kinetic_energy": "O 95%", "motion": "stretches Sn–O"}, {"frequency_cm-1": 600, "symmetry": "Ag", "relative_intensity": null, "raman_active": true, "kinetic_energy": "O 94%", "motion": "stretches Sn–O"}, {"frequency_cm-1": 612, "symmetry": "Ag", "relative_intensity": null, "raman_active": true, "kinetic_energy": "O 95%", "motion": "stretches Sn–O"}, {"frequency_cm-1": 622, "symmetry": "Au", "relative_intensity": 51, "raman_active": false, "kinetic_energy": "O 92%", "motion": "stretches Sn–O"}, {"frequency_cm-1": 635, "symmetry": "Au", "relative_intensity": 16, "raman_active": false, "kinetic_energy": "O 96%", "motion": "stretches Sn–O"}, {"frequency_cm-1": 637, "symmetry": "Au", "relative_intensity": 61, "raman_active": false, "kinetic_energy": "O 95%", "motion": "stretches Sn–O"}, {"frequency_cm-1": 665, "symmetry": "Ag", "relative_intensity": null, "raman_active": true, "kinetic_energy": "O 98%", "motion": "stretches Sn–O"}, {"frequency_cm-1": 700, "symmetry": "Au", "relative_intensity": 20, "raman_active": false, "kinetic_energy": "O 97%", "motion": "stretches Sn–O"}, {"frequency_cm-1": 716, "symmetry": "Ag", "relative_intensity": null, "raman_active": true, "kinetic_energy": "O 98%", "motion": "stretches Sn–O"}]}, "structure": {"cell": {"a": 5.417, "b": 6.108, "c": 7.461, "alpha": 108.29, "beta": 92.13, "gamma": 114.24}, "sites": [["Ca", "2i", 0.3464, 0.7024, 0.2499], ["Sn", "1a", 0, 0, 0], ["Sn", "1b", 0, 0, 0.5], ["Sn", "2i", 0.3706, 0.7363, 0.7628], ["O", "2i", 0.0256, 0.669, 0.871], ["O", "2i", 0.2032, 0.0309, 0.2626], ["O", "2i", 0.263, 0.8581, 0.5656], ["O", "2i", 0.3036, 0.371, 0.6477], ["O", "2i", 0.407, 0.1786, 0.9767]], "relaxed_in": "r²SCAN", "starting_structure": "a guess, made by putting other elements into another crystal's structure, and relaxing or resizing it with learned potentials"}, "ground_state": {"method": "r²SCAN", "program": "dft", "energy_above_hull_meV_per_atom": 68, "magnetic_order": "none"}, "notes_on_the_results": {"notes": ["The second strongest line, at 525 cm⁻¹, is 85% as strong as the strongest, so a small error could make them change places.", "The Born charges, as means over directions and each element's atoms, are 2.44 for Ca, 4.07 for Sn and −2.12 for O. A line's dipole needn't follow from the mean Born charges, since their principal values run from 3.00 to 4.78 for Sn and from −3.17 to −1.35 for O.", "The remaining notes are on the crystal's structure and ground state.", "Learned potentials relaxed some other structures of this formula and put them higher, and DFT didn't calculate them, so one may still be lower."]}, "run_times": {"this_property": ["r²SCAN DFPT Γ-point phonons, permittivity and Born charges with their ground state (16 atoms, 80 k-points, further k-points of its own for the field's response): 58 s on 16 vCPUs (AMD EPYC)."]}}